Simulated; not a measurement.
{"material": "I4/mmm Pt₂Si(112) on P-4m2 InGaP₂(112) [zincblende (110)]", "family": "metals on semiconductors and insulators", "design": {"substrate": "InGaP2", "film": "Pt2Si", "fit": 1}, "method": "One abrupt interface between two stoichiometric slabs in vacuum, at 0 K, with the film strained to the substrate. Indices are on the axes of each space group's standard setting. Each crystal was relaxed beforehand in r²SCAN+rVV10 in VASP. The learned potential PET-MAD ranked its faces and endings, and with D3 chose the arrangement, and but for magnetic metals and some other magnets set the film's thinning and inner displacements and each slab's far face, which DFT holds as they are. r²SCAN+rVV10 in our DFT code (PAW, 480 eV, dipole correction) relaxed up to 6 Å on each side of the interface, and the same atoms of each slab alone, for up to three pairs of endings. The values are those of the pair with the highest work of separation less the cost of its two cuts, which is the potential's less what the bare slabs gain in DFT. Band edges are those of the unstrained bulk crystals in HSE06, plus any spin–orbit shift from r²SCAN in VASP, lined up by the atoms' potentials in each slab's middle, and followed to the interface along any field there.", "check_against_measurements": {"summary": "The barriers were compared with published measurements on 249 pairs, whatever face was measured and with a pair's two barriers related by its measured gap, and were 0.45 eV off for electrons and 0.53 for holes (root mean square), with the largest misses on wide gaps. Their differences between two substrates under one metal beat predicting none, though for electrons only narrowly without the gaps of over 5 eV, but those between two metals on one substrate didn't: they were 0.44 eV off against 0.38, though 70% of those measured at 0.2 eV or more had the right sign. The works were compared with those of 62 pairs, mostly from liquid drops on ceramics or glass and then raised by 28% (the median by which the solid metals' calculated surface energies exceed their liquids' measured surface tensions), and were 0.76 J/m² too high on average, most of all on nitrides, SiC and diamond, and their differences were worse than predicting none (1.04 against 0.54 J/m²). The dipole is unchecked. Where two metals' barriers were calculated to differ by 0.65 eV or more, the measured difference was typically a third of that, so a ranking of metals is the calculation's, and may not hold in real contacts. The 25 electron barriers that were calculated at 0.6 eV or less, with 1.5 eV or more for holes, were 0.5 eV too low on average. About a fifth of the library was added after this comparison: most of its magnets, ordered alloys and semimetals, every crystal of over 24 atoms, and those with Pr, Nd or a noble gas. Eleven electron barriers with those metals, seven of them Cr's, were then 0.77 eV off, or 0.43 without Cr on BN, which was 2.2 eV too low. Three more were stopped unfinished.", "properties": {"electron barrier": {"bar": "missed, with an error in a change of substrate of 0.63 eV, against a bar of 0.40 and 1.31 for predicting no change", "least_change_taken_as_resolved": "0.65 eV"}, "hole barrier": {"bar": "missed, with an error in a change of substrate of 0.80 eV, against a bar of 0.40 and 1.71 for predicting no change", "least_change_taken_as_resolved": "0.8 eV"}}, "failed": {"a barrier's change between two metals on one substrate": "an error of 0.44 eV, against a bar of 0.40 and 0.38 for predicting no change", "work of separation": "an error in a change of 1.04 J/m², against a bar of 0.45 and 0.54 for predicting no change"}}, "known_limit": "Against measurements of liquid metals on crystals with a gap, this method's works of separation did worse than predicting no change. They are those of ideal, clean faces, and can be many times the measured ones, above all on diamond, SiC and nitrides.", "warnings": ["InGaP₂ is a small ordered cell, which stands for a crystal whose mixed atoms are usually disordered. Its gap and band edges may differ from a random one's by a few tenths of an eV.", "Nothing tests how far the two crystals would react in time, or whether this interface could be grown. Other faces, endings or oxygen contents can give very different values."], "substrate": {"formula": "InGaP2", "space_group": "P-4m2", "lattice_lengths_A": [3.985, 3.985, 5.709], "face": "(112)", "cells_in_the_ending": 1, "outer_planes_before_relaxing": "InGaP₂, InGaP₂ at 2.1 Å", "on_the_relaxed_bare_face": "each element's outermost atom lies at a depth of 0.0 Å for P, 0.7 Å for In and 0.8 Å for Ga", "hse06_gap_eV": 1.78, "r2scan_rvv10_gap_without_spin_orbit_coupling_eV": 1.39, "spin_orbit_coupling_included": true, "bare_ionisation_energy_eV": 5.57, "bare_electron_affinity_eV": 3.79}, "film": {"formula": "Pt2Si", "space_group": "I4/mmm", "lattice_lengths_A": [3.938, 3.938, 5.954], "face": "(112)", "cells_in_the_ending": 1, "outer_planes_before_relaxing": "Pt₂Si, Pt₂Si at 2.0 Å", "on_the_relaxed_bare_face": "each element's outermost atom lies at a depth of 0.0 Å for Si and 0.1 Å for Pt", "note": "The lattice lengths are the unstrained crystal's, and the bare levels the strained film's.", "bare_work_function_eV": 5.33}, "fit": "2 cells of Pt₂Si(112) on 1 of InGaP₂(112), with [1-10] along [1-10], in 45.2 Å² and 80 atoms; the film is strained by +1.2% and −1.6% in the plane and +0.4% along its normal", "values": {"electron_barrier_eV": 0.81, "hole_barrier_eV": 0.97, "work_of_separation_J_per_m2": 1.87, "shortest_distance_across_A": 2.34, "interface_dipole_eV": 0.73}, "standard_errors": {}, "definitions": {"electron_barrier_eV": "The substrate's conduction edge less the Fermi level.", "hole_barrier_eV": "The Fermi level less the substrate's valence edge.", "work_of_separation_J_per_m2": "The energy to part the interface into two relaxed slabs, with the film still strained.", "shortest_distance_across_A": "The shortest distance between an atom of the substrate and one of the film.", "interface_dipole_eV": "How far joining raises the film's levels against the substrate's, from where a common vacuum level puts them."}, "search": ["the learned potential PET-MAD, with D3's dispersion, relaxed 32 placings, and has a work of separation of 1.99 J/m² for this one", "InGaP₂ ends, before relaxing and in one cell of its face, in InGaP₂, InGaP₂ at 2.1 Å", "Pt₂Si ends, before relaxing and in one cell of its face, in Pt₂Si, Pt₂Si at 2.0 Å", "InGaP₂'s indices are on its ordered cell's axes, and its (112) is the (110) face of its parent zincblende"], "other_endings": [], "bonding": "shortest distance across 2.34 Å (Pt–P, the film's atom first); contacts within 1.17 times their covalent radii and 0.7 Å of both atoms' shortest: Pt–P 6.6 per nm² at 2.34–2.54 Å, Pt–Ga 2.2 per nm² at 2.66 Å, Pt–In 4.4 per nm² at 2.83–3.08 Å, Si–In 2.2 per nm² at 2.90 Å", "structure": {"cell_A": [[5.635, 0.0, 0.0], [0.0, 8.022, 0.0], [0.0, 0.0, 46.08]], "symbols": "P In Ga P P In Ga P P In Ga P P In Ga P P In Ga P P In Ga P P In Ga P P In Ga P P In Ga P P In Ga P P In Ga P Pt Pt Si Pt Pt Si Pt Pt Si Pt Pt Si Pt Pt Si Pt Pt Si Pt Pt Si Pt Pt Si Pt Pt Si Pt Pt Si Pt Pt Si Pt Pt Si", "substrate_atoms": 44, "positions_from_the_learned_potential_A": [[4.18, 1.66, 6.77], [5.26, 3.82, 7.43], [5.23, 7.75, 7.5], [3.95, 5.89, 6.93], [1.4, 7.71, 8.99], [2.82, 1.78, 8.95], [2.81, 5.79, 9.02], [1.41, 3.87, 9.17], [4.22, 5.73, 10.97], [5.62, 7.84, 11.09], [5.62, 3.8, 11.09], [4.18, 1.89, 11.12], [1.41, 3.74, 12.98], [2.82, 5.83, 13.07], [2.82, 1.82, 13.07], [1.41, 7.92, 13.15], [4.23, 1.76, 14.99], [-0.0, 3.85, 15.08], [-0.0, 7.86, 15.08], [4.23, 5.95, 15.16], [1.41, 7.8, 17.0], [2.82, 1.87, 17.08], [2.82, 5.89, 17.08], [1.41, 3.97, 17.17], [4.23, 5.83, 19.0], [-0.0, 7.92, 19.09], [-0.0, 3.91, 19.09], [4.23, 1.99, 19.17], [1.41, 3.85, 21.01], [2.82, 5.94, 21.09], [2.82, 1.93, 21.09], [1.41, 0.01, 21.18], [4.21, 1.86, 23.02], [0.01, 3.93, 23.1], [5.62, 7.98, 23.07], [4.25, 6.03, 23.18], [1.41, 7.89, 24.96], [2.85, 1.94, 25.15], [2.76, 5.97, 25.03], [1.42, 4.04, 25.21], [4.0, 5.95, 27.01], [5.59, 7.9, 26.99], [5.53, 4.17, 27.02], [4.32, 2.13, 27.23], [3.14, 3.79, 39.2], [0.25, 3.79, 39.2], [4.51, 5.8, 39.31], [0.29, 5.79, 37.23], [3.1, 5.79, 37.23], [1.69, 3.78, 37.31], [3.1, 3.77, 35.23], [0.29, 3.76, 35.23], [4.51, 5.77, 35.24], [0.28, 5.75, 33.22], [3.11, 5.77, 33.23], [1.69, 3.76, 33.23], [3.1, 3.77, 31.24], [0.27, 3.72, 31.22], [4.52, 5.75, 31.15], [0.34, 5.71, 29.15], [3.11, 5.72, 29.15], [1.71, 3.72, 29.23], [3.14, 7.8, 39.2], [0.25, 7.81, 39.2], [4.51, 1.79, 39.31], [0.29, 1.78, 37.23], [3.1, 1.78, 37.23], [1.69, 7.79, 37.31], [3.1, 7.78, 35.23], [0.29, 7.78, 35.23], [4.51, 1.76, 35.24], [0.28, 1.74, 33.22], [3.11, 1.76, 33.23], [1.69, 7.77, 33.23], [3.12, 7.76, 31.24], [0.29, 7.73, 31.21], [4.51, 1.74, 31.15], [0.29, 1.68, 29.12], [3.07, 1.74, 29.17], [1.76, 7.73, 29.25]], "relaxed_positions_A": [[4.18, 1.66, 6.77], [5.26, 3.82, 7.43], [5.23, 7.75, 7.5], [3.95, 5.89, 6.93], [1.4, 7.71, 8.99], [2.82, 1.78, 8.95], [2.81, 5.79, 9.02], [1.41, 3.87, 9.17], [4.22, 5.73, 10.97], [5.62, 7.84, 11.09], [5.62, 3.8, 11.09], [4.18, 1.89, 11.12], [1.41, 3.74, 12.98], [2.82, 5.83, 13.07], [2.82, 1.82, 13.07], [1.41, 7.92, 13.15], [4.23, 1.76, 14.99], [0.0, 3.85, 15.08], [0.0, 7.86, 15.08], [4.23, 5.95, 15.16], [1.41, 7.8, 17.0], [2.82, 1.87, 17.08], [2.82, 5.89, 17.08], [1.41, 3.97, 17.17], [4.23, 5.83, 19.0], [0.0, 7.92, 19.09], [0.0, 3.91, 19.09], [4.23, 1.99, 19.17], [1.41, 3.85, 21.01], [2.82, 5.94, 21.09], [2.82, 1.93, 21.09], [1.41, 0.01, 21.18], [4.19, 1.87, 23.03], [-0.0, 3.93, 23.1], [5.61, 7.99, 23.08], [4.25, 6.04, 23.18], [1.4, 7.92, 24.98], [2.85, 1.95, 25.18], [2.73, 5.99, 25.0], [1.42, 4.05, 25.19], [4.0, 5.96, 26.97], [5.58, 7.9, 27.02], [5.56, 4.23, 27.01], [4.39, 2.17, 27.22], [3.15, 3.76, 39.2], [0.26, 3.76, 39.2], [4.52, 5.77, 39.31], [0.29, 5.76, 37.23], [3.1, 5.76, 37.23], [1.7, 3.75, 37.31], [3.1, 3.73, 35.24], [0.29, 3.73, 35.24], [4.51, 5.74, 35.25], [0.29, 5.73, 33.23], [3.11, 5.74, 33.23], [1.69, 3.73, 33.23], [3.11, 3.75, 31.24], [0.28, 3.72, 31.21], [4.52, 5.73, 31.16], [0.37, 5.73, 29.16], [3.15, 5.71, 29.13], [1.73, 3.73, 29.23], [3.15, 7.77, 39.2], [0.26, 7.77, 39.2], [4.52, 1.76, 39.31], [0.29, 1.75, 37.23], [3.1, 1.75, 37.23], [1.7, 7.76, 37.31], [3.1, 7.74, 35.24], [0.29, 7.74, 35.24], [4.51, 1.73, 35.25], [0.28, 1.72, 33.22], [3.11, 1.73, 33.22], [1.69, 7.74, 33.23], [3.13, 7.75, 31.24], [0.3, 7.72, 31.22], [4.51, 1.73, 31.16], [0.32, 1.69, 29.17], [3.1, 1.75, 29.14], [1.79, 7.73, 29.26]], "largest_force_eV_per_A": 0.014}, "run_times": ["structure search with the learned potential PET-MAD and D3 (80 atoms): 184 s on 16 vCPUs (AMD EPYC).", "r²SCAN+rVV10 potentials and edges of a bulk crystal in our DFT code (4 atoms): 5 s on 16 vCPUs (AMD EPYC).", "HSE06 band edges of a bulk crystal in our DFT code (4 atoms): 8 s on 16 vCPUs (AMD EPYC).", "r²SCAN+rVV10 relaxation of a slab in our DFT code, 3 runs (36 to 80 atoms): 36 to 131 s each on 16 vCPUs (AMD EPYC, Intel Xeon).", "r²SCAN+rVV10 single point of a slab in our DFT code, 3 runs (36 to 80 atoms): 33 to 129 s each on 16 vCPUs (AMD EPYC)."]}